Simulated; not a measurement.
{"formula": "Ca(NH3)2Cl2", "space_group": "Imma", "property": "effective masses", "method": {"name": "r²SCAN+rVV10 without spin–orbit coupling or phonons, as the bare bands' conductivity masses, averaged over each edge's carriers at 300 K", "program": "The DFT code and BoltzTraP2 26.3.1", "known_error": "In our tests against HSE06 with spin–orbit coupling, r²SCAN's mean masses were 8% off for the electrons of 12 semiconductors and 13% off for the holes of nine, which were mostly too light."}, "notes": ["A carrier's mass is the harmonic mean over directions.", "The distance to the next band is the least at one k-point, among the states within 0.1 eV of the edge.", "The remaining notes are on the crystal's structure and ground state.", "The gap in r²SCAN+rVV10 is typically 20 to 30% too narrow, by our tests."], "values": {"electron_mass_mₑ": 0.46, "electron_masses_by_direction_mₑ": {"along b": 0.46, "along a": 0.46, "along c": 0.47}, "electron_density_of_states_mass_mₑ": 0.45, "effective_density_of_conduction_states_at_300_K_per_cm3": 7.7e+18, "conduction_bottom_at": "Γ", "distance_to_the_next_conduction_band_eV": 0.39, "hole_mass_mₑ": 1.7, "hole_masses_by_direction_mₑ": {"along b": 0.84, "along c": 3.4, "along a": 3.5}, "hole_density_of_states_mass_mₑ": 2.0, "effective_density_of_valence_states_at_300_K_per_cm3": 7.2e+19, "valence_top_at": "Γ", "distance_to_the_next_valence_band_eV": 0.35}, "structure": {"cell": {"a": 7.99, "b": 8.587, "c": 8.306}, "sites": [["Ca", "4e", 0, 0.25, 0.2411], ["N", "8h", 0, 0.0371, 0.7674], ["H", "8h", 0, 0.0889, 0.6572], ["H", "16j", 0.101, 0.0817, 0.8266], ["Cl", "8i", 0.24, 0.25, 0.4747]], "relaxed_in": "r²SCAN+rVV10", "starting_structure": "a guess, made by putting other elements into another crystal's structure, and relaxing or resizing it with learned potentials"}, "ground_state": {"method": "r²SCAN+rVV10", "program": "dft", "energy_above_hull_meV_per_atom": 0, "magnetic_order": "none"}, "run_times": {"this_property": ["r²SCAN+rVV10 single point with band energies, 6 runs (22 atoms, 32 k-points): from 5 s (bands at 21 k-points) to 13 s (bands at 320 k-points) on 16 vCPUs (AMD EPYC), summing to 55 s.", "BoltzTraP2, band interpolation and Boltzmann transport (22 atoms, 4 bands, 368 irreducible k-points): 10 s on 4 vCPUs (Intel Xeon).", "Together these used 15 vCPU-minutes."]}}